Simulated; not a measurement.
{"film": "amorphous In–Ga–Zn oxide (In:Ga:Zn = 2:1:1)", "defect": "one added O", "series": "Added O atoms in amorphous In–Ga–Zn oxide (In:Ga:Zn = 2:1:1), from site to site", "method": "Plane-wave PAW DFT in our DFT code, at the one k-point (¼, ¼, ¼) and at the film's own fixed lattice. r²SCAN found the structures, with the middle of a smooth cutoff at 330 eV in the searches and then at 540 eV. HSE06, DD-PBE0 and HISS are single points at those structures, at 510 eV. DD-PBE0 has 1/ε∞ = 0.267 of exact exchange, by the film's calculated ε∞, and HISS is a double range-separated hybrid. An even number of electrons was relaxed without spin, and then tested for a lower magnetic state in r²SCAN, but in the hybrids only at a peroxide's saddles with a narrow gap. \"HSE06, relaxed\" is no single point, but has each structure converged again in HSE06. At each charge DFT relaxed starting structures about the site. Where a first round of those gave a form of the wanted sort, with an even number of electrons, a learned potential proposed more. The lowest form of that sort was taken, which needn't be the lowest in the cell. Where hops were searched, it then settled, step by step, into any lower minimum that it reaches with its charge kept, either over less than 0.2 eV or, if that minimum is no hop away, by a way no higher than its lowest hop. The film wasn't annealed about it. At −2 the added O is an oxide ion like the rest, and is taken to be the one that is left over when all O are matched to the perfect film's sites by the least movement. At 0 two O are bonded, as a peroxide. The first starts lay within about 3.5 Å of the chosen O, and were followed wherever they relaxed to. The charge −1, which has one hole within 4.2 Å of the added O, was searched from their forms. A single hole counts as trapped if two atoms have at least 0.45 of its spin in r²SCAN, by Hirshfeld's moments. r²SCAN tends to spread a hole, and to distort the film too little about it. It may find none where a hybrid would, and the hybrids' single points may bind one too weakly. That, or a missed form, would make the correlation energy U too low. So a hole was also relaxed in HSE06 directly, with the metals pushed back from one O near the defect, and the spin set there. It began from r²SCAN's lowest minimum, or from the form with no hole, and r²SCAN's starts may include its result. In \"HSE06, relaxed\", levels and comparisons between sites take the lower of the two forms, unless that hole went over 4.2 Å away. Where it's over 0.1 eV the lower, those comparisons leave out the other methods' values that involve this charge, as a film's means always do. They leave out those values in every method where HSE06's hole didn't stay at the defect, and r²SCAN's lies over 0.2 eV above one that spread or went elsewhere. A hop moves the defect by over 1.5 Å, or changes which anions are bonded to each other. It keeps its charge all the way, and in r²SCAN has a barrier back of at least 0.15 eV. Ways on which the charge leaves for a band weren't aimed at, and don't count. An oxide ion often moves by pushing on the next, so any O within 3 Å of it may make that move. But where the spare's own place moves no more than 1.5 Å, it's called a rearrangement, and isn't ranked among the ion's hops. A peroxide's paths were searched without spin, so a lower one on which its two holes part would be missed. A hop's barrier is r²SCAN's highest saddle over the start, with no zero-point energy or correction for images. Where it has several, those within 0.1 eV of that one were tested too, and some lower ones, as where its prefactor is large. So was every saddle at which a peroxide's bond is over 1.6 Å long, or shared with a third O, as the hybrids raise those. Its rate adds the waiting time over any of them that lengthens the wait by a quarter or more in some method. An untested one may still be the slowest. A rate is along that one way, and counts no time in any minimum but the start. A hop's end may fall further. A single hop may be undone, so these aren't the activation energies of diffusion. Climbing-image nudged elastic bands (NEBs) ran towards the likeliest neighbouring minima. A saddle was sought at each hump, and any that converged was relaxed down both sides, until saddles, or NEBs with no hump, joined the two ends, or a few rounds had run. The lowest hops found are given, with each sort of end in turn. Rates are from harmonic transition-state theory with quantum modes and no thermal expansion, times Skodje and Truhlar's tunnelling factor for a parabolic barrier. A prefactor is one saddle's rate divided by exp(−barrier/kT), so it includes the zero-point energy, which the barrier leaves out. Every method's rate has r²SCAN's prefactor, in which any other mode within 15 cm⁻¹ of zero counts as 15. The modes are the whole cell's, at the lower cutoff. Structures and charges are r²SCAN's. A way that was still unjoined after a few rounds of NEBs was dropped, unless those put it under every joined hop, in which case more were run. In, Ga and Zn count as bonded to O, F or N within 2.65, 2.35 and 2.5 Å, and to Cl within 0.35 more. Two anions are bonded within 2.1 Å, or 2.3 with Cl. A metal's count of O leaves out an added O₂. Its bond to O is broken or made if it passes that length by 0.15 Å on both sides.", "film's_making": "The film is modelled by 8 cubic, periodic and stoichiometric cells of 171 atoms, with no surface and no hydrogen of their own. A learned potential cooled each from a melt, at 10 K/ps from 1,900 to 700 K, at no pressure. r²SCAN relaxed the cells to zero pressure, though a cube keeps a shear stress of about 1 GPa, and aged them: it put a vacancy (neutral, and +2) or a proton at each O, or a hydride beside each metal atom, relaxed, undid that and relaxed again, and kept any form that was over 0.04 eV lower with no O–O or metal–metal bond. A wider search can still find lower ones. A sputtered or ALD film isn't made so, and its structure may differ.", "known_errors": "At 14 sites of seven such defects in two compositions, r²SCAN's search was repeated with about twice the starts and paths. Two, of F and Cl in an O's place, found lower starts and hadn't ended. Of the others' 14 lowest barriers, eight stayed within 0.05 eV, and six fell, by 3 to 23%, so a lower hop is often missed. Converged again in cells four times as large, in r²SCAN at the lower cutoff, 13 barriers moved by 0.06 eV (root mean square; 4% of their mean), and one of them by about 20%. Another, which moves 26 atoms, didn't converge there. At the same structures, 94 r²SCAN barriers, none of them O₂'s, differed in VASP by 0.05 eV (root mean square; 4% of their mean), and the oxide ion's by 9%. Against the RPA at the same structures, 131 barriers of F, Cl, N₂ and the oxide ion differed by 8% in r²SCAN, 4% in HSE06, 5% in DD-PBE0 and 14% in HISS (root mean squares, over their mean of 1.3 eV). But 31 of a peroxide were on average 5% under the RPA's in r²SCAN, and 28% over it in HSE06, 33% in DD-PBE0 and 55% in HISS. These defects' prefactors weren't tested, and nor was the harmonic approximation.", "lab_check": "We know of no measured barrier or rate that is surely this defect's, so these values are unchecked.", "cell": {"atoms": "In36 Ga18 Zn18 O99", "side_Å": 12.94, "film's_density_g/cm³": 6.1}, "site": "cell 8, site 147, an O that was chosen at random, apart from its cell's others", "charges": [{"charge": "−2", "start": {"it_is": "an oxide ion", "its_anions": [{"atom": "O", "its_metals_(and_how_many_O_each_has)": "Ga at 1.92 Å (5 O), Ga at 1.96 Å (6 O), In at 2.06 Å (5 O)", "Bader_charge_e": -1.31}]}, "other_charges'_lowest_forms,_with_electrons_at_the_conduction_edge": {"0": {"away_Å": 5.5, "over_this_start,_with_that_move_but_no_barrier_eV": {"r²SCAN": 1.63, "HSE06": 1.96, "DD-PBE0": 2.7, "HISS": 2.77, "HSE06, relaxed": 2.09}}, "−1": {"away_Å": 2.5, "over_this_start,_with_that_move_but_no_barrier_eV": {"r²SCAN": 0.95, "HSE06": 1.51, "DD-PBE0": 1.92, "HISS": 2.07, "HSE06, relaxed": 1.41}}}, "search": "22 relaxations at neighbouring places, 21 NEBs and 20 saddles, some of which may be the same", "hops": [{"hop": "the spare oxide ion moves on", "the_spare's_place_moves,_whichever_O_takes_it,_by_Å": 4.38, "saddles_on_the_way": 2, "film's_change": {"furthest_move": "O by 2.05 Å", "move_over_0.5_Å": "9 O, 2 Ga, 2 Zn and 1 In", "bonds_broken": "5 In–O, 3 Ga–O and 5 Zn–O", "bonds_made": "7 In–O, 1 Ga–O and 4 Zn–O"}, "saddle": {"its_unstable_mode_moves_most": "O", "moving_O's_metals": "In at 2.02 Å (5 O), In at 2.07 Å (6 O), Zn at 2.22 Å (5 O)", "atoms_within_3.5_Å_of_the_moving_O_xyz": "O 0.00 0.00 0.00; In 0.00 -1.58 1.27; In -0.15 0.80 -1.90; Zn 1.81 1.27 0.17; O -1.76 2.05 -0.21; O 2.66 -0.39 0.67; O -2.06 -0.22 -2.10; Ga -2.26 1.24 1.44; O 1.32 -0.56 -2.60; O 1.13 2.40 -1.37; O 0.83 -0.45 2.89; Ga -1.97 -1.96 -1.32; O 1.06 2.56 1.52; In 2.55 -1.54 -1.09; O 1.26 -2.91 0.11; O -2.42 -0.59 2.01; O -1.69 -2.77 0.26; Ga 0.68 1.44 2.98", "imaginary_wavenumber_cm⁻¹": 39}, "end": {"it_is": "an oxide ion", "its_anions": [{"atom": "O", "its_metals_(and_how_many_O_each_has)": "Zn at 1.92 Å (4 O), Zn at 2.00 Å (5 O), In at 2.16 Å (7 O), In at 2.32 Å (6 O)", "Bader_charge_e": -1.28}]}, "end_over_the_start_eV": {"r²SCAN": 0.93, "HSE06": 0.78, "DD-PBE0": 0.75, "HISS": 0.5}, "barrier_eV": {"r²SCAN": 1.26, "HSE06": 1.18, "DD-PBE0": 1.17, "HISS": 1.06, "HSE06, relaxed": 1.21}, "barrier's_range_across_methods": {"eV": 0.2, "percent_of_their_mean": 17}, "zero-point_change_eV": 0.05, "rates": {"100 °C": {"prefactor_THz": 1.3, "log10_of_the_rate_per_second": {"r²SCAN": -4.9, "HSE06": -3.9, "DD-PBE0": -3.7, "HISS": -2.2, "HSE06, relaxed": -4.3}, "range_in_decades": 2.7}, "250 °C": {"prefactor_THz": 1.7, "log10_of_the_rate_per_second": {"r²SCAN": 0.1, "HSE06": 0.8, "DD-PBE0": 0.9, "HISS": 2.1, "HSE06, relaxed": 0.6}, "range_in_decades": 2.0}, "400 °C": {"prefactor_THz": 2.0, "log10_of_the_rate_per_second": {"r²SCAN": 2.9, "HSE06": 3.4, "DD-PBE0": 3.5, "HISS": 4.4, "HSE06, relaxed": 3.2}, "range_in_decades": 1.5}}, "notes": ["At the end, relaxing in HSE06 led to another structure, with a move of 0.5 Å, so that has no value.", "Much of the cell rearranges on the way, so its barrier and prefactor may depend strongly on the cell's size."]}, {"hop": "the spare oxide ion moves on", "the_spare's_place_moves,_whichever_O_takes_it,_by_Å": 3.95, "saddles_on_the_way": 4, "film's_change": {"furthest_move": "O by 2.29 Å", "move_over_0.5_Å": "5 O, 3 Zn and 1 Ga", "bonds_broken": "5 In–O, 2 Ga–O and 3 Zn–O", "bonds_made": "5 In–O, 1 Ga–O and 4 Zn–O"}, "saddle": {"its_unstable_mode_moves_most": "O", "moving_O's_metals": "In at 2.09 Å (6 O), In at 2.15 Å (6 O), In at 2.28 Å (5 O)", "atoms_within_3.5_Å_of_the_moving_O_xyz": "O 0.00 0.00 0.00; In 0.07 -1.03 1.82; In -0.35 1.44 -1.56; In 1.85 -1.01 -0.86; Ga -1.89 -1.32 -0.91; Zn 1.69 1.86 0.61; O 1.63 0.50 2.05; O 1.07 0.12 -2.47; O 1.05 -2.48 0.54; O -2.19 0.37 -1.75; O -0.49 -2.17 -1.75; O -2.10 -2.00 0.76; O -1.76 2.42 0.12; O 0.99 2.87 -0.90", "imaginary_wavenumber_cm⁻¹": 120}, "end": {"it_is": "an oxide ion", "its_anions": [{"atom": "O", "its_metals_(and_how_many_O_each_has)": "Ga at 1.94 Å (5 O), Zn at 1.94 Å (4 O), In at 2.13 Å (6 O)", "Bader_charge_e": -1.32}]}, "end_over_the_start_eV": {"r²SCAN": 1.17, "HSE06": 1.18, "DD-PBE0": 1.19, "HISS": 1.18, "HSE06, relaxed": 1.2}, "barrier_eV": {"r²SCAN": 1.37, "HSE06": 1.4, "DD-PBE0": 1.41, "HISS": 1.44, "HSE06, relaxed": 1.42}, "barrier's_range_across_methods": {"eV": 0.07, "percent_of_their_mean": 5}, "zero-point_change_eV": 0.0, "rates": {"100 °C": {"prefactor_THz": 5.5, "log10_of_the_rate_per_second": {"r²SCAN": -5.8, "HSE06": -6.2, "DD-PBE0": -6.2, "HISS": -6.7, "HSE06, relaxed": -6.5}, "range_in_decades": 0.9}, "250 °C": {"prefactor_THz": 5.8, "log10_of_the_rate_per_second": {"r²SCAN": -0.4, "HSE06": -0.7, "DD-PBE0": -0.8, "HISS": -1.1, "HSE06, relaxed": -1.0}, "range_in_decades": 0.7}, "400 °C": {"prefactor_THz": 6.0, "log10_of_the_rate_per_second": {"r²SCAN": 2.5, "HSE06": 2.3, "DD-PBE0": 2.3, "HISS": 2.0, "HSE06, relaxed": 2.1}, "range_in_decades": 0.5}}}], "barriers_of_the_other_hops_that_were_found,_in_r²SCAN_at_the_lower_cutoff_eV": [1.39, 1.73, 2.51], "notes": ["In r²SCAN, another charge's lowest form lies under the top of every hop that was found, so it may sooner change its charge. Doing so in place may take more."]}, {"charge": "0", "start": {"it_is": "a peroxide ion", "bonds": ["O–O at 1.489 Å"], "its_anions": [{"atom": "O", "its_metals_(and_how_many_O_each_has)": "In at 2.25 Å (5 O), In at 2.30 Å (6 O), In at 2.63 Å (7 O)", "Bader_charge_e": -0.7}, {"atom": "O", "its_metals_(and_how_many_O_each_has)": "In at 2.18 Å (6 O), In at 2.29 Å (6 O), In at 2.30 Å (7 O)", "Bader_charge_e": -0.74}]}, "other_charges'_lowest_forms,_with_electrons_at_the_conduction_edge": {"−1": {"away_Å": 5.9, "over_this_start,_with_that_move_but_no_barrier_eV": {"r²SCAN": -0.68, "HSE06": -0.45, "DD-PBE0": -0.78, "HISS": -0.7, "HSE06, relaxed": -0.68}}, "−2": {"away_Å": 5.5, "over_this_start,_with_that_move_but_no_barrier_eV": {"r²SCAN": -1.63, "HSE06": -1.96, "DD-PBE0": -2.7, "HISS": -2.77, "HSE06, relaxed": -2.09}}}, "search": "36 relaxations at neighbouring places, 23 NEBs and 28 saddles, some of which may be the same", "hops": [{"hop": "the O–O bond passes to another pair of O", "saddles_on_the_way": 1, "film's_change": {"furthest_move": "O by 1.95 Å", "move_over_0.5_Å": "2 O", "bonds_broken": "1 In–O", "bonds_made": "1 In–O"}, "saddle": {"its_unstable_mode_moves_most": "O", "bonds": ["O–O at 1.813 Å"], "its_anions": [{"atom": "O", "its_metals_(and_how_many_O_each_has)": "In at 2.11 Å (5 O), In at 2.18 Å (6 O)", "Bader_charge_e": -0.68}, {"atom": "O", "its_metals_(and_how_many_O_each_has)": "In at 2.18 Å (6 O), In at 2.19 Å (5 O), In at 2.19 Å (6 O)", "Bader_charge_e": -0.94}], "moving_O's_metals": "In at 2.11 Å (5 O), In at 2.18 Å (6 O)", "atoms_within_3.5_Å_of_the_moving_O_xyz": "O 0.00 0.00 0.00; O 0.36 1.24 -1.28; In -1.14 1.77 0.23; O -0.96 -1.53 1.10; In 0.39 -0.83 -1.98; O -1.72 -1.30 -1.84; In 0.93 -2.19 1.87; O 2.49 -0.51 -1.69; O -2.90 0.83 0.61; O -0.43 2.30 2.14; O 2.63 -1.68 0.83; In 2.49 1.73 -1.13; In -1.18 -3.06 -0.32; O 1.44 -0.33 3.00; O 0.60 -2.90 -1.64", "imaginary_wavenumber_cm⁻¹": 284}, "end": {"it_is": "a peroxide ion", "bonds": ["O–O at 1.541 Å"], "its_anions": [{"atom": "O", "its_metals_(and_how_many_O_each_has)": "In at 2.09 Å (4 O), In at 2.26 Å (6 O), In at 2.27 Å (6 O)", "Bader_charge_e": -0.76}, {"atom": "O", "its_metals_(and_how_many_O_each_has)": "In at 2.20 Å (6 O), Ga at 2.23 Å (5 O), In at 2.64 Å (7 O)", "Bader_charge_e": -0.7}]}, "end_over_the_start_eV": {"r²SCAN": 0.57, "HSE06": 0.57, "DD-PBE0": 0.57, "HISS": 0.57, "HSE06, relaxed": 0.57}, "barrier_eV": {"r²SCAN": 1.14, "HSE06": 1.42, "DD-PBE0": 1.45, "HISS": 1.62, "HSE06, relaxed": 1.45}, "barrier's_range_across_methods": {"eV": 0.48, "percent_of_their_mean": 34}, "zero-point_change_eV": -0.02, "rates": {"100 °C": {"prefactor_THz": 9.7, "log10_of_the_rate_per_second": {"r²SCAN": -2.4, "HSE06": -6.2, "DD-PBE0": -6.6, "HISS": -8.9, "HSE06, relaxed": -6.5}, "range_in_decades": 6.5}, "250 °C": {"prefactor_THz": 8.9, "log10_of_the_rate_per_second": {"r²SCAN": 2.0, "HSE06": -0.8, "DD-PBE0": -1.0, "HISS": -2.7, "HSE06, relaxed": -1.0}, "range_in_decades": 4.6}, "400 °C": {"prefactor_THz": 8.5, "log10_of_the_rate_per_second": {"r²SCAN": 4.4, "HSE06": 2.3, "DD-PBE0": 2.1, "HISS": 0.8, "HSE06, relaxed": 2.1}, "range_in_decades": 3.6}}}], "barriers_of_the_other_hops_that_were_found,_in_r²SCAN_at_the_lower_cutoff_eV": [1.32, 1.58, 1.71, 1.8, 1.85, 1.93], "notes": ["In r²SCAN, HSE06, DD-PBE0, HISS and relaxed HSE06, another charge's lowest form lies under the top of every hop that was found, so it may sooner change its charge in a film that has free electrons. Doing so in place may take more."]}], "note_on_the_runs": "A run of rough relaxations has up to four, with the time of all and the steps of the longest.", "run_times": ["rough r²SCAN relaxations of a search, in our DFT code, 15 runs (172 atoms): 355 to 1,570 s each on 4 vCPUs (AMD EPYC, Intel Xeon).", "rough r²SCAN bands, with their saddles and descents, in our DFT code, 44 runs (172 atoms): 220 to 8,320 s each on 4 vCPUs (AMD EPYC, Intel Xeon).", "r²SCAN saddle search and single point, in our DFT code, 3 runs (172 atoms): 568 to 1,861 s each on 8 vCPUs (Intel Xeon).", "single points in HSE06, DD-PBE0, HISS, with the search for lower states, in our DFT code, 6 runs (172 atoms): 39 to 69 s each on one H100.", "HSE06 saddle search and single point, in our DFT code, 3 runs (172 atoms): 36 to 64 s each on one H100.", "r²SCAN relaxation and single point, in our DFT code, 3 runs (172 atoms): 603 to 1,129 s each on 8 vCPUs (Intel Xeon).", "HSE06 relaxation and single point, in our DFT code, 3 runs (172 atoms): 23 to 31 s each on one H100.", "the whole cell's rough r²SCAN force constants, by finite differences, in our DFT code, 5 runs (172 atoms): 197 to 232 s each on one H100."]}